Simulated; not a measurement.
{"property": "how strain changes a point defect's energies", "host": "3C-SiC", "formula": "SiC", "defect": "B on a site of Si paired with a vacancy of Si", "symbol": "B_Si–v_Si", "method": "Plane-wave PAW DFT, in a supercell of 256 sites with one k-point away from Γ, Gaussian smearing of 0.01 eV and no symmetry, at 0 K and without vibrations, dispersion or spin–orbit coupling. Each charge starts from its own lowest site, structure and spin, which a search of many sites, rebonded shapes and random moves had found in r²SCAN and HSE06, without strain and with an older build. Other low shapes or spins were tried again here, and any that came lower was taken. HSE06 relaxed the atoms to 0.005 eV/Å without strain, and to 0.01 at each strain of the series. DD-r²SCAN and r²SCAN each moved the atoms again, without strain. Each method has its own lattice and elastic constants, and its cutoff's middle is 390 eV in HSE06, 450 eV in DD-r²SCAN and 450 eV in r²SCAN. DD-r²SCAN is a dielectric-dependent global hybrid on r²SCAN, whose 15.3% of exact exchange is the inverse of r²SCAN's optical permittivity. G₀W₀ gives only the slope of the host's gap, on r²SCAN's orbitals and lattice and among 6×6×6 k-points. Each relaxed cell was searched for lower electronic states, with an open shell's net spin held. A strained one starts from the unstrained structure and magnetic order, so another form may come lower under strain. Dipoles come from the stress less the perfect supercell's, averaged over the defect's own symmetry. Charged formation energies have Kumagai and Oba's correction, with r²SCAN's static permittivity and its slope in the strain. Their dipoles take the band edge's own slope, in place of the program's estimated offset.", "known_error": "Against measurements, and as a share of their mean size, HSE06 missed the volumes of 12 dopants in Si, Ge, GaAs and diamond by 20% on average, the pressure shifts of 16 levels in Si, Ge, GaAs and InP by 19%, and the traceless dipoles of 6 defects in Si and diamond by 26%, with every clear sign right. Most of those levels' shifts are largely the band's own. No other host was checked, and so no oxide or nitride.", "definitions": "Strain and stress are positive in tension. The conventional cell's a lies along x and its b in the plane of x and y, and tensors are listed as xx, yy, zz, yz, xz and xy. The elastic dipole is minus the formation energy's slope in the strain, with the atoms' chemical potentials fixed. The relaxation volume is that energy's slope in the pressure, where 1 Å³ is 6.24 meV/GPa. It's the crystal's change of volume at a fixed number of sites. An atom's listed neighbours are only its nearest, and may leave out bonds that are over about a tenth longer. So these volumes and the series leave out the new site that a vacancy's atom may take elsewhere, which its formation volume and enthalpy would include. A charged defect's values depend on where its electrons go, and have the Fermi level tied to the valence band's top unless they name the conduction band. Where a strain splits either edge, dipoles and slopes take its mean, while the series takes the highest valence state and the lowest conduction one. Under biaxial strain the crystal is a film on the named plane with a free face, and under uniaxial stress a bar along the named direction with free sides, both by linear elasticity. Slopes are for the printed orientation under each equivalent plane or direction. The series takes at each sign the one that lowers the energy most, as if the defect could turn. Each charge is oriented and turned by itself, so the difference of two charges' printed slopes needn't be a level's.", "notes": ["At the charge -1: Another spin lay close in the search, so the spin is uncertain.", "At the charge -2: Another spin lay close in the search, so the spin is uncertain.", "At the charge -2: In the search this pair lay above its separated parts at every Fermi level, so it isn't bound, and would last only while they can't move.", "By the search it can also take the charge 0, at which it wasn't strained."], "host_crystal": {"space_group": "F-43m", "a_b_c_Å": {"HSE06": [4.349, 4.349, 4.349], "DD-r²SCAN": [4.344, 4.344, 4.344], "r²SCAN": [4.357, 4.357, 4.357]}, "volume_per_atom_Å3": {"HSE06": 10.28, "DD-r²SCAN": 10.25, "r²SCAN": 10.34}, "bulk_modulus_GPa": {"HSE06": 232, "DD-r²SCAN": 235, "r²SCAN": 226}, "elastic_constants_in_HSE06_GPa": {"C11": 416, "C12": 140, "C44": 259}, "band_gap_eV": {"HSE06": 2.22, "DD-r²SCAN": 2.6, "r²SCAN": 1.72}, "gap_under_pressure_meV_per_GPa": {"HSE06": -2.6, "DD-r²SCAN": -1.9, "r²SCAN": -2.8, "G₀W₀": -0.7}, "dipole_to_add_per_unit_charge_for_the_conduction_band_in_HSE06_eV": [-0.6, -0.6, -0.6, 0.0, 0.0, 0.0]}, "states": [{"charge": -1, "net_spin_μB": 2, "structure_in_HSE06": {"point_group_within_0.04_Å": "m", "in_words": "One B has 4 C at 1.66 to 1.79 Å, and lies on a site of Si, which in the perfect crystal has 4 neighbours at a mean 1.88 Å. A site of Si, which in the perfect crystal has 4 neighbours at a mean 1.88 Å, is empty, with 4 C at 2.07 to 2.16 Å from its middle. The host's other largest moves are C by 0.33 Å. The largest moments, in μB, are 0.56 on C, 0.55 on C, 0.55 on C and -0.39 on C.", "nearest_atoms_Å": ["B 1.09 0.01 -1.09", "C 0.23 -1.10 -0.23", "C 2.11 1.00 -0.08", "C 0.08 1.00 -2.11", "C 2.11 -1.04 -2.11", "C -2.28 1.17 -0.11", "C 0.11 1.17 2.28", "C -2.29 -1.21 2.29"]}, "Bader_charges_and_volumes_in_HSE06": "B +1.78 e and 3.1 Å³; the perfect host's C -2.86 e and 16.3 Å³; the perfect host's Si +2.86 e and 4.3 Å³", "elastic_dipole_eV": {"HSE06": [-3.5, -5.9, -3.5, -0.1, 0.0, 0.1], "DD-r²SCAN": [-2.9, -5.5, -2.9, -0.1, -0.1, 0.1], "r²SCAN": [-3.7, -6.1, -3.7, 0.0, 0.1, 0.0]}, "relaxation_volume_Å3": {"HSE06": -3.0, "DD-r²SCAN": -2.6, "r²SCAN": -3.2}, "relaxation_volume_with_the_Fermi_level_at_the_conduction_band_Å3": {"HSE06": -2.6, "DD-r²SCAN": -2.3, "r²SCAN": -2.7}, "slopes_of_the_formation_energy": {"meV_per_%_of_biaxial_strain": {"(0 0 1), (1 0 0)": {"HSE06": 71, "DD-r²SCAN": 65, "r²SCAN": 74}, "(0 1 0)": {"HSE06": 30, "DD-r²SCAN": 22, "r²SCAN": 35}}, "meV_per_%_of_strain_under_uniaxial_stress": {"[1 1 0], [0 1 -1]": {"HSE06": 36, "DD-r²SCAN": 33, "r²SCAN": 39}, "[1 -1 0], [0 1 1]": {"HSE06": 38, "DD-r²SCAN": 35, "r²SCAN": 39}, "[1 0 -1], [1 0 1]": {"HSE06": 16, "DD-r²SCAN": 11, "r²SCAN": 18}}}}, {"charge": -2, "net_spin_μB": 3, "structure_in_HSE06": {"point_group_within_0.04_Å": "m", "in_words": "One B has 4 C at 1.66 to 1.77 Å, and lies on a site of Si, which in the perfect crystal has 4 neighbours at a mean 1.88 Å. A site of Si, which in the perfect crystal has 4 neighbours at a mean 1.88 Å, is empty, with 4 C at 2.01 to 2.16 Å from its middle. The host's other largest moves are C by 0.32 Å. The largest moments, in μB, are 0.57 on C, 0.48 on C, 0.48 on C and 0.42 on C.", "nearest_atoms_Å": ["B 1.10 0.00 -1.10", "C 0.22 -1.10 -0.22", "C 2.10 1.01 -0.07", "C 0.07 1.01 -2.10", "C 2.12 -1.02 -2.12", "C -2.26 -1.15 2.26", "C -2.27 1.17 -0.07", "C 0.07 1.17 2.27"]}, "Bader_charges_and_volumes_in_HSE06": "B +1.79 e and 3.1 Å³", "elastic_dipole_eV": {"HSE06": [-3.9, -6.7, -3.9, 1.4, -1.7, -1.4], "DD-r²SCAN": [-3.6, -6.5, -3.6, 1.4, -1.7, -1.4], "r²SCAN": [-3.8, -6.6, -3.8, 1.3, -1.6, -1.3]}, "relaxation_volume_Å3": {"HSE06": -3.3, "DD-r²SCAN": -3.1, "r²SCAN": -3.3}, "relaxation_volume_with_the_Fermi_level_at_the_conduction_band_Å3": {"HSE06": -2.5, "DD-r²SCAN": -2.5, "r²SCAN": -2.4}, "slopes_of_the_formation_energy": {"meV_per_%_of_biaxial_strain": {"(0 0 1), (1 0 0)": {"HSE06": 80, "DD-r²SCAN": 77, "r²SCAN": 79}, "(0 1 0)": {"HSE06": 33, "DD-r²SCAN": 29, "r²SCAN": 33}}, "meV_per_%_of_strain_under_uniaxial_stress": {"[1 1 0], [0 1 -1]": {"HSE06": 55, "DD-r²SCAN": 54, "r²SCAN": 54}, "[1 -1 0], [0 1 1]": {"HSE06": 29, "DD-r²SCAN": 28, "r²SCAN": 30}, "[1 0 -1]": {"HSE06": 1, "DD-r²SCAN": 0, "r²SCAN": 3}, "[1 0 1]": {"HSE06": 33, "DD-r²SCAN": 31, "r²SCAN": 33}}}}], "levels": [{"transition": "(-1/-2)", "above_the_valence_band_eV": {"HSE06": 1.85, "DD-r²SCAN": 2.02, "r²SCAN": 1.47}, "growth_of_its_distance_from_the_valence_band_meV_per_GPa": {"HSE06": -2, "DD-r²SCAN": -4, "r²SCAN": -1}, "growth_of_its_distance_from_the_conduction_band_meV_per_GPa": {"HSE06": 0, "DD-r²SCAN": 2, "r²SCAN": -2}}], "agreement_of_the_methods": "Each of the defect's volumes and slopes has 3 methods. Of the 14 that aren't close to zero, they agree on every sign, and their range is a median 11% of the largest size.", "series_in_HSE06": {"hydrostatic_pressure": {"volume_change_%": [-1.5, 0.0, 1.5], "pressure_GPa": [3.59, 0.0, -3.38], "band_gap_eV": [2.214, 2.224, 2.232], "charge_-1": {"change_in_formation_energy_meV": [-75, 0, 55], "mean_distance_from_B_to_its_4_nearest_C_Å": [1.723, 1.734, 1.745], "mean_distance_from_an_empty_site_of_Si_to_its_neighbours_Å": [2.064, 2.092, 2.12]}, "charge_-2": {"change_in_formation_energy_meV": [-83, 0, 64], "mean_distance_from_B_to_its_4_nearest_C_Å": [1.727, 1.737, 1.747], "mean_distance_from_an_empty_site_of_Si_to_its_neighbours_Å": [2.031, 2.058, 2.084]}, "(-1/-2)_above_the_valence_band_eV": [1.845, 1.852, 1.861]}, "biaxial_strain_on_(0 0 1)_unless_another_is_named": {"strain_%": [-2.0, -1.0, 0.0, 1.0, 2.0], "stress_GPa": [-9.89, -4.78, 0.0, 4.47, 8.65], "volume_change_per_unit_strain": 1.33, "band_gap_eV": [2.02, 2.123, 2.224, 2.052, 1.89], "rise_of_the_valence_top_beyond_its_mean_slope_meV": [89, 42, 0, 77, 153], "what_spin–orbit_coupling_would_add_to_that_rise_meV": [-1, -1, 0, -5, -6], "charge_-1": {"plane": ["(0 0 1)", "(0 0 1)", null, "(0 1 0)", "(0 1 0)"], "change_in_formation_energy_meV": [-313, -132, 0, -65, -160], "mean_distance_from_B_to_its_4_nearest_C_Å": [1.714, 1.724, 1.734, 1.742, 1.75], "mean_distance_from_an_empty_site_of_Si_to_its_neighbours_Å": [2.041, 2.068, 2.092, 2.118, 2.142]}, "charge_-2": {"plane": ["(0 0 1)", "(0 0 1)", null, "(0 1 0)", "(0 1 0)"], "change_in_formation_energy_meV": [-412, -182, 0, -137, -298], "mean_distance_from_B_to_its_4_nearest_C_Å": [1.718, 1.727, 1.737, 1.745, 1.753], "mean_distance_from_an_empty_site_of_Si_to_its_neighbours_Å": [2.011, 2.034, 2.058, 2.082, 2.106]}, "(-1/-2)_above_the_valence_band_eV": [1.754, 1.803, 1.852, 1.78, 1.714]}, "uniaxial_stress_along_[1 1 0]_unless_another_is_named": {"strain_%": [-1.0, 0.0, 1.0], "stress_GPa": [-5.02, 0.0, 4.76], "volume_change_per_unit_strain": 0.7, "band_gap_eV": [2.122, 2.224, 2.128], "rise_of_the_valence_top_beyond_its_mean_slope_meV": [70, 0, 40], "what_spin–orbit_coupling_would_add_to_that_rise_meV": [-6, 0, -4], "charge_-1": {"direction": ["[1 -1 0]", null, "[1 0 -1]"], "change_in_formation_energy_meV": [-121, 0, -35], "mean_distance_from_B_to_its_4_nearest_C_Å": [1.728, 1.734, 1.737], "mean_distance_from_an_empty_site_of_Si_to_its_neighbours_Å": [2.078, 2.092, 2.107]}, "charge_-2": {"direction": ["[1 1 0]", null, "[1 0 -1]"], "change_in_formation_energy_meV": [-206, 0, -88], "mean_distance_from_B_to_its_4_nearest_C_Å": [1.732, 1.737, 1.74], "mean_distance_from_an_empty_site_of_Si_to_its_neighbours_Å": [2.045, 2.058, 2.071]}, "(-1/-2)_above_the_valence_band_eV": [1.768, 1.852, 1.8]}}, "run_times": ["r²SCAN relaxation and search for lower states of the perfect supercell, in the DFT code (256 atoms): 128 s on 8 vCPUs (AMD EPYC).", "r²SCAN relaxation, in the DFT code, 5 runs (255 atoms): 186 to 388 s each on 8 vCPUs (AMD EPYC 9755, Intel Xeon).", "HSE06 relaxation and search for lower states of the perfect supercell, in the DFT code (256 atoms): 32 s on one H200.", "HSE06 relaxation, in the DFT code, 4 runs (255 atoms): 15 to 28 s each on one H100.", "HSE06 relaxation and search for lower states, in the DFT code, 2 runs (255 atoms): 32 to 40 s each on one H100.", "HSE06 relaxations and searches for lower states under strain of the perfect supercell, in the DFT code, 4 runs (256 atoms): 43 to 72 s each on one H200.", "HSE06 relaxations and searches for lower states under strain of the perfect supercell, in the DFT code, 2 runs (256 atoms): 42 to 48 s each on one H100.", "HSE06 relaxations and searches for lower states under strain, in the DFT code, 2 runs (255 atoms): 160 to 167 s each on one H100.", "DD-r²SCAN relaxation and search for lower states of the perfect supercell, in the DFT code (256 atoms): 35 s on one H200.", "DD-r²SCAN relaxation and search for lower states, in the DFT code, 2 runs (255 atoms): 46 to 77 s each on one H100.", "r²SCAN relaxation and search for lower states, in the DFT code, 2 runs (255 atoms): 423 to 668 s each on 8 vCPUs (AMD EPYC 9755)."]}